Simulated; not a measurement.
{"material": "Pm-3m KMgH₃(110) on P2₁3 RuSi(110)", "family": "junctions of semiconductors and insulators", "design": {"substrate": "RuSi", "film": "KMgH3", "fit": 1}, "method": "One abrupt interface between two stoichiometric slabs in vacuum, at 0 K, with the film strained to the substrate. Indices are on the axes of each space group's standard setting. Each crystal was relaxed beforehand in r²SCAN+rVV10 in VASP. The learned potential PET-MAD ranked its faces and endings, and with D3 chose the arrangement, and but for magnetic metals and some other magnets set the film's thinning and inner displacements and each slab's far face, which DFT holds as they are. r²SCAN+rVV10 in our DFT code (PAW, 480 eV, dipole correction) relaxed up to 6 Å on each side of the interface, and the same atoms of each slab alone, for up to three pairs of endings. The values are those of the pair with the highest work of separation less the cost of its two cuts, which is the potential's less what the bare slabs gain in DFT. Band edges are those of the unstrained bulk crystals in HSE06, plus any spin–orbit shift from r²SCAN in VASP, lined up by the atoms' potentials in each slab's middle, and followed to the interface along any field there.", "check_against_measurements": {"summary": "The valence offsets were compared with published measurements on 103 pairs, whatever face was measured, and the conduction offsets on 40, many of them derived from measured gaps. They were 0.91 and 0.93 eV off (root mean square). Half of the valence offsets were within 0.38 eV, but 19 missed by over 1 eV, and the worst by 3.9 eV. Sorted afterwards, those with a face that is said to be made neutral by a partly filled plane, or with a warning of a field, did no better than predicting no change, and those with a gap of over 6 eV were about 1.2 eV off. The work and the dipole are unchecked. About a fifth of the library was added after this comparison: most of its magnets, ordered alloys and semimetals, every crystal of over 24 atoms, and those with Pr, Nd or a noble gas.", "properties": {"valence offset": {"bar": "missed, with a mean error in a change of 0.92 eV, against a bar of 0.35 and 1.76 for predicting no change", "least_change_taken_as_resolved": "0.95 eV"}, "conduction offset": {"bar": "missed, with a mean error in a change of 0.70 eV, against a bar of 0.35 and 1.42 for predicting no change", "least_change_taken_as_resolved": "0.95 eV"}}}, "warnings": ["Nothing tests how far the two crystals would react in time, or whether this interface could be grown. Other faces, endings or oxygen contents can give very different values."], "caution": "Some of these results are doubtful; see the notes after them.", "substrate": {"formula": "RuSi", "space_group": "P2_13", "lattice_lengths_A": [4.701, 4.701, 4.701], "face": "(110)", "cells_in_the_ending": 1, "outer_planes_before_relaxing": "Si, RuSi at 0.6 Å, Ru₂ at 1.4 Å, RuSi at 2.2 Å", "on_the_relaxed_bare_face": "each element's outermost atom lies at a depth of 0.0 Å for Si and 0.5 Å for Ru", "hse06_gap_eV": 0.7, "r2scan_rvv10_gap_without_spin_orbit_coupling_eV": 0.3, "spin_orbit_coupling_included": true, "bare_ionisation_energy_eV": 5.52, "bare_electron_affinity_eV": 4.82}, "film": {"formula": "KMgH3", "space_group": "Pm-3m", "lattice_lengths_A": [3.974, 3.974, 3.974], "face": "(110)", "cells_in_the_ending": 1, "outer_planes_before_relaxing": "H, KMgH at 1.4 Å, H₂ at 2.8 Å (the cut goes through a plane of H₂, and leaves it partly filled, with H)", "on_the_relaxed_bare_face": "each element's outermost atom lies at a depth of 0.0 Å for H, 1.0 Å for K and 1.4 Å for Mg", "note": "The lattice lengths are the unstrained crystal's, and the bare levels the strained film's.", "hse06_gap_eV": 3.62, "r2scan_rvv10_gap_without_spin_orbit_coupling_eV": 3.22, "spin_orbit_coupling_included": false, "bare_ionisation_energy_eV": 6.03, "bare_electron_affinity_eV": 2.41}, "fit": "3 cells of KMgH₃(110) on 2 of RuSi(110), with [1-11] along [1-10], in 62.5 Å² and 217 atoms; the film is strained by −3.4% and −3.4% in the plane and +1.0% along its normal", "values": {"valence_offset_eV": -1.78, "conduction_offset_eV": 1.14, "work_of_separation_J_per_m2": 1.67, "shortest_distance_across_A": 1.54, "interface_dipole_eV": -1.27, "alignment": "straddling (type I), with the lower conduction edge in RuSi and the higher valence edge in RuSi"}, "standard_errors": {}, "definitions": {"valence_offset_eV": "The film's valence edge less the substrate's.", "conduction_offset_eV": "The film's conduction edge less the substrate's.", "work_of_separation_J_per_m2": "The energy to part the interface into two relaxed slabs, with the film still strained.", "shortest_distance_across_A": "The shortest distance between an atom of the substrate and one of the film.", "interface_dipole_eV": "How far joining raises the film's levels against the substrate's, from where a common vacuum level puts them."}, "search": ["the learned potential PET-MAD, with D3's dispersion, relaxed 32 placings, and has a work of separation of 1.73 J/m² for this one", "RuSi ends, before relaxing and in one cell of its face, in Si, RuSi at 0.6 Å, Ru₂ at 1.4 Å, RuSi at 2.2 Å", "KMgH₃ ends, before relaxing and in one cell of its face, in H, KMgH at 1.4 Å, H₂ at 2.8 Å (the cut goes through a plane of H₂, and leaves it partly filled, with H)"], "other_endings": [], "bonding": "shortest distance across 1.54 Å (H–Si, the film's atom first); contacts within 1.17 times their covalent radii and 0.7 Å of both atoms' shortest: H–Si 1.6 per nm² at 1.54 Å, H–Ru 4.8 per nm² at 1.65–1.70 Å, Mg–Ru 1.6 per nm² at 2.50 Å, Mg–Si 1.6 per nm² at 2.94 Å, K–Si 1.6 per nm² at 3.24 Å, K–Ru 1.6 per nm² at 3.68 Å", "structure": {"cell_A": [[0.0, 6.648, 0.0], [-9.402, 0.0, 0.0], [0.0, 0.0, 57.6]], "symbols": "Si Ru Si Ru Ru Ru Si Si Si Ru Si Ru Ru Ru Si Si Si Ru Si Ru Ru Ru Si Si Si Ru Si Ru Ru Ru Si Si Si Ru Si Ru Ru Ru Si Si Si Ru Si Ru Ru Ru Si Si Si Ru Si Ru Ru Ru Si Si Si Ru Si Ru Ru Ru Si Si Si Ru Si Ru Ru Ru Si Si Si Ru Si Ru Ru Ru Si Si Si Ru Si Ru Ru Ru Si Si Si Ru Si Ru Ru Ru Si Si Si Ru Si Ru Ru Ru Si Si Si Ru Si Ru Ru Ru Si Si H K Mg H H H K Mg H H H K Mg H H H K Mg H H H K Mg H H H K Mg H H H K Mg H H H K Mg H H H K Mg H H H K Mg H H H K Mg H H H K Mg H H H K Mg H H H K Mg H H H K Mg H H H K Mg H H H K Mg H H H K Mg H H H K Mg H H H K Mg H H H K Mg H H", "substrate_atoms": 112, "positions_from_the_learned_potential_A": [[-1.86, 3.23, 7.18], [-4.18, 2.63, 7.71], [-2.81, 0.64, 7.86], [-0.48, 0.1, 8.45], [-2.8, 5.0, 8.58], [-1.78, 2.42, 9.39], [-0.39, 4.45, 9.12], [-4.26, 1.73, 9.92], [-1.91, 6.61, 10.37], [-4.16, 5.86, 10.97], [-2.75, 3.95, 10.96], [-0.56, 3.34, 11.78], [-2.9, 1.66, 11.85], [-1.79, 5.78, 12.62], [-0.41, 1.08, 12.62], [-4.29, 4.99, 13.21], [-1.94, 3.32, 13.7], [-4.14, 2.53, 14.29], [-2.76, 0.58, 14.29], [-0.56, 0.0, 15.08], [-2.92, 4.99, 15.15], [-1.79, 2.46, 15.95], [-0.41, 4.4, 15.95], [-4.29, 1.66, 16.53], [-1.94, 0.0, 17.03], [-4.14, 5.85, 17.61], [-2.76, 3.91, 17.61], [-0.56, 3.32, 18.41], [-2.92, 1.66, 18.47], [-1.79, 5.78, 19.27], [-0.41, 1.08, 19.27], [-4.29, 4.99, 19.86], [-1.94, 3.32, 20.35], [-4.14, 2.53, 20.93], [-2.76, 0.58, 20.93], [-0.56, 0.0, 21.73], [-2.92, 4.99, 21.8], [-1.79, 2.46, 22.6], [-0.41, 4.4, 22.6], [-4.29, 1.66, 23.18], [-1.94, 0.0, 23.68], [-4.14, 5.85, 24.26], [-2.76, 3.91, 24.26], [-0.55, 3.33, 25.04], [-2.91, 1.65, 25.12], [-1.8, 5.77, 25.9], [-0.41, 1.05, 25.94], [-4.25, 5.01, 26.48], [-1.92, 3.25, 26.98], [-4.13, 2.54, 27.57], [-2.7, 0.55, 27.77], [-0.46, 0.02, 28.28], [-2.84, 4.89, 28.39], [-1.75, 2.43, 29.36], [-0.47, 4.37, 28.93], [-4.2, 1.49, 29.79], [-6.56, 3.23, 7.18], [-8.88, 2.63, 7.71], [-7.51, 0.64, 7.86], [-5.18, 0.1, 8.45], [-7.5, 5.0, 8.58], [-6.48, 2.42, 9.39], [-5.09, 4.45, 9.12], [-8.96, 1.73, 9.92], [-6.61, 6.61, 10.37], [-8.86, 5.86, 10.97], [-7.45, 3.95, 10.96], [-5.26, 3.34, 11.78], [-7.6, 1.66, 11.85], [-6.49, 5.78, 12.62], [-5.11, 1.08, 12.62], [-8.99, 4.99, 13.21], [-6.64, 3.32, 13.7], [-8.84, 2.53, 14.29], [-7.46, 0.58, 14.29], [-5.27, 0.0, 15.08], [-7.62, 4.99, 15.15], [-6.49, 2.46, 15.95], [-5.11, 4.4, 15.95], [-8.99, 1.66, 16.53], [-6.64, 0.0, 17.03], [-8.84, 5.85, 17.61], [-7.46, 3.91, 17.61], [-5.27, 3.32, 18.41], [-7.62, 1.66, 18.47], [-6.49, 5.78, 19.27], [-5.11, 1.08, 19.27], [-8.99, 4.99, 19.86], [-6.64, 3.32, 20.35], [-8.84, 2.53, 20.93], [-7.46, 0.58, 20.93], [-5.27, 0.0, 21.73], [-7.62, 4.99, 21.8], [-6.49, 2.46, 22.6], [-5.11, 4.4, 22.6], [-8.99, 1.66, 23.18], [-6.64, 0.0, 23.68], [-8.84, 5.85, 24.26], [-7.46, 3.91, 24.26], [-5.25, 3.31, 25.05], [-7.61, 1.65, 25.11], [-6.53, 5.74, 25.9], [-5.11, 1.04, 25.9], [-8.94, 5.04, 26.51], [-6.6, 3.28, 26.99], [-8.82, 2.59, 27.51], [-7.45, 0.55, 27.65], [-5.15, 0.01, 28.2], [-7.54, 4.92, 28.52], [-6.46, 2.38, 29.35], [-5.12, 4.36, 28.93], [-8.88, 1.68, 29.67], [-2.06, 3.57, 50.42], [-1.29, 5.81, 49.39], [-1.39, 2.62, 49.02], [-2.8, 1.29, 49.04], [-0.51, 1.38, 47.8], [-2.1, 3.63, 47.62], [-2.89, 1.42, 46.29], [-9.17, 0.33, 46.32], [-1.34, 5.88, 46.29], [-2.12, 3.66, 44.89], [-0.55, 1.44, 44.89], [-1.34, 5.88, 43.47], [-1.34, 2.55, 43.47], [-2.91, 1.44, 43.47], [-0.55, 1.44, 42.05], [-2.12, 3.66, 42.05], [-2.91, 1.44, 40.63], [-9.17, 0.34, 40.63], [-1.34, 5.88, 40.63], [-2.12, 3.66, 39.22], [-0.55, 1.44, 39.22], [-1.34, 5.88, 37.8], [-1.34, 2.55, 37.8], [-2.91, 1.44, 37.8], [-0.59, 1.43, 36.35], [-2.1, 3.64, 36.35], [-2.97, 1.39, 34.9], [-9.21, 0.28, 34.99], [-1.31, 5.83, 35.0], [-2.13, 3.55, 33.36], [-0.64, 1.35, 33.34], [-1.74, 6.01, 31.66], [-1.13, 2.63, 31.99], [-3.95, 1.16, 31.27], [-2.47, 3.16, 30.64], [-8.32, 5.79, 50.42], [-7.56, 1.38, 49.39], [-7.66, 4.84, 49.02], [-9.06, 3.51, 49.04], [-6.78, 3.6, 47.8], [-8.37, 5.85, 47.62], [-9.16, 3.64, 46.29], [-6.04, 2.55, 46.32], [-7.61, 1.44, 46.29], [-8.39, 5.88, 44.89], [-6.82, 3.66, 44.89], [-7.61, 1.44, 43.47], [-7.61, 4.77, 43.47], [-9.17, 3.66, 43.47], [-6.82, 3.66, 42.05], [-8.39, 5.88, 42.05], [-9.17, 3.66, 40.63], [-6.04, 2.55, 40.63], [-7.61, 1.44, 40.63], [-8.39, 5.88, 39.22], [-6.82, 3.66, 39.22], [-7.61, 1.44, 37.8], [-7.61, 4.77, 37.8], [-9.17, 3.66, 37.8], [-6.83, 3.68, 36.4], [-8.39, 5.86, 36.38], [-9.2, 3.65, 34.97], [-6.0, 2.59, 35.08], [-7.68, 1.47, 35.07], [-8.42, 5.88, 33.49], [-6.8, 3.73, 33.59], [-7.52, 1.46, 32.61], [-7.63, 4.64, 32.17], [-9.1, 3.67, 32.3], [-7.82, 5.18, 30.2], [-5.19, 1.36, 50.42], [-4.42, 3.59, 49.39], [-4.53, 0.41, 49.02], [-5.93, 5.72, 49.04], [-3.64, 5.81, 47.8], [-5.23, 1.41, 47.62], [-6.02, 5.86, 46.29], [-2.9, 4.76, 46.32], [-4.47, 3.66, 46.29], [-5.26, 1.44, 44.89], [-3.69, 5.88, 44.89], [-4.47, 3.66, 43.47], [-4.47, 0.34, 43.47], [-6.04, 5.88, 43.47], [-3.69, 5.88, 42.05], [-5.26, 1.44, 42.05], [-6.04, 5.88, 40.63], [-2.91, 4.77, 40.63], [-4.47, 3.66, 40.63], [-5.26, 1.44, 39.22], [-3.69, 5.88, 39.22], [-4.47, 3.66, 37.8], [-4.47, 0.34, 37.8], [-6.04, 5.88, 37.8], [-3.66, 5.89, 36.4], [-5.27, 1.46, 36.46], [-5.95, 5.94, 34.91], [-2.9, 4.78, 34.95], [-4.45, 3.69, 35.05], [-5.29, 1.58, 33.72], [-3.6, 5.78, 33.56], [-4.48, 3.66, 32.22], [-6.39, 6.55, 30.37], [-6.23, 5.87, 32.04], [-6.6, 3.02, 30.88]], "relaxed_positions_A": [[-1.86, 3.23, 7.18], [-4.18, 2.63, 7.71], [-2.81, 0.64, 7.86], [-0.48, 0.1, 8.45], [-2.8, 5.0, 8.58], [-1.78, 2.42, 9.39], [-0.39, 4.45, 9.12], [-4.26, 1.73, 9.92], [-1.91, 6.61, 10.37], [-4.16, 5.86, 10.97], [-2.75, 3.95, 10.96], [-0.56, 3.34, 11.78], [-2.9, 1.66, 11.85], [-1.79, 5.78, 12.62], [-0.41, 1.08, 12.62], [-4.29, 4.99, 13.21], [-1.94, 3.32, 13.7], [-4.14, 2.53, 14.29], [-2.76, 0.58, 14.29], [-0.56, 0.0, 15.08], [-2.92, 4.99, 15.15], [-1.79, 2.46, 15.95], [-0.41, 4.4, 15.95], [-4.29, 1.66, 16.53], [-1.94, 0.0, 17.03], [-4.14, 5.85, 17.61], [-2.76, 3.91, 17.61], [-0.56, 3.32, 18.41], [-2.92, 1.66, 18.47], [-1.79, 5.78, 19.27], [-0.41, 1.08, 19.27], [-4.29, 4.99, 19.86], [-1.94, 3.32, 20.35], [-4.14, 2.53, 20.93], [-2.76, 0.58, 20.93], [-0.56, 0.0, 21.73], [-2.92, 4.99, 21.8], [-1.79, 2.46, 22.6], [-0.41, 4.4, 22.6], [-4.29, 1.66, 23.18], [-1.94, 0.0, 23.68], [-4.14, 5.85, 24.26], [-2.76, 3.91, 24.26], [-0.55, 3.33, 25.04], [-2.9, 1.66, 25.11], [-1.79, 5.79, 25.89], [-0.4, 1.05, 25.93], [-4.25, 5.0, 26.49], [-1.9, 3.25, 26.99], [-4.12, 2.51, 27.56], [-2.7, 0.55, 27.75], [-0.49, -0.01, 28.32], [-2.84, 4.89, 28.38], [-1.74, 2.46, 29.39], [-0.45, 4.39, 28.99], [-4.23, 1.51, 29.79], [-6.56, 3.23, 7.18], [-8.88, 2.63, 7.71], [-7.51, 0.64, 7.86], [-5.18, 0.1, 8.45], [-7.5, 5.0, 8.58], [-6.48, 2.42, 9.39], [-5.09, 4.45, 9.12], [-8.96, 1.73, 9.92], [-6.61, 6.61, 10.37], [-8.86, 5.86, 10.97], [-7.45, 3.95, 10.96], [-5.26, 3.34, 11.78], [-7.6, 1.66, 11.85], [-6.49, 5.78, 12.62], [-5.11, 1.08, 12.62], [-8.99, 4.99, 13.21], [-6.64, 3.32, 13.7], [-8.84, 2.53, 14.29], [-7.46, 0.58, 14.29], [-5.27, 0.0, 15.08], [-7.62, 4.99, 15.15], [-6.49, 2.46, 15.95], [-5.11, 4.4, 15.95], [-8.99, 1.66, 16.53], [-6.64, 0.0, 17.03], [-8.84, 5.85, 17.61], [-7.46, 3.91, 17.61], [-5.27, 3.32, 18.41], [-7.62, 1.66, 18.47], [-6.49, 5.78, 19.27], [-5.11, 1.08, 19.27], [-8.99, 4.99, 19.86], [-6.64, 3.32, 20.35], [-8.84, 2.53, 20.93], [-7.46, 0.58, 20.93], [-5.27, 0.0, 21.73], [-7.62, 4.99, 21.8], [-6.49, 2.46, 22.6], [-5.11, 4.4, 22.6], [-8.99, 1.66, 23.18], [-6.64, 0.0, 23.68], [-8.84, 5.85, 24.26], [-7.46, 3.91, 24.26], [-5.25, 3.31, 25.05], [-7.61, 1.65, 25.11], [-6.51, 5.75, 25.88], [-5.09, 1.04, 25.91], [-8.96, 5.03, 26.52], [-6.6, 3.27, 26.99], [-8.82, 2.55, 27.53], [-7.46, 0.52, 27.63], [-5.17, -0.02, 28.23], [-7.54, 4.9, 28.48], [-6.46, 2.38, 29.33], [-5.11, 4.36, 28.93], [-8.89, 1.65, 29.71], [-2.08, 3.58, 50.51], [-1.31, 5.82, 49.49], [-1.41, 2.64, 49.12], [-2.82, 1.3, 49.13], [-0.53, 1.39, 47.9], [-2.12, 3.64, 47.72], [-2.91, 1.44, 46.38], [-9.19, 0.34, 46.41], [-1.36, 5.89, 46.38], [-2.14, 3.67, 44.98], [-0.58, 1.46, 44.98], [-1.36, 5.89, 43.57], [-1.36, 2.56, 43.57], [-2.93, 1.46, 43.57], [-0.58, 1.46, 42.15], [-2.14, 3.67, 42.15], [-2.93, 1.46, 40.73], [-9.19, 0.35, 40.73], [-1.36, 5.89, 40.73], [-2.14, 3.67, 39.31], [-0.58, 1.46, 39.31], [-1.36, 5.89, 37.89], [-1.36, 2.56, 37.89], [-2.93, 1.46, 37.89], [-0.61, 1.45, 36.43], [-2.12, 3.66, 36.42], [-2.98, 1.4, 34.98], [-9.24, 0.3, 35.05], [-1.33, 5.83, 35.06], [-2.17, 3.56, 33.4], [-0.67, 1.35, 33.39], [-1.86, 6.01, 31.67], [-1.15, 2.65, 32.02], [-3.97, 1.05, 31.24], [-2.57, 3.14, 30.64], [-8.35, 5.8, 50.51], [-7.58, 1.39, 49.49], [-7.68, 4.85, 49.12], [-9.09, 3.52, 49.13], [-6.8, 3.61, 47.9], [-8.39, 5.86, 47.72], [-9.18, 3.65, 46.38], [-6.06, 2.56, 46.41], [-7.63, 1.46, 46.38], [-8.41, 5.89, 44.98], [-6.84, 3.67, 44.98], [-7.63, 1.46, 43.57], [-7.63, 4.78, 43.57], [-9.19, 3.67, 43.57], [-6.84, 3.67, 42.15], [-8.41, 5.89, 42.15], [-9.19, 3.67, 40.73], [-6.06, 2.56, 40.73], [-7.63, 1.46, 40.73], [-8.41, 5.89, 39.31], [-6.84, 3.67, 39.31], [-7.63, 1.46, 37.89], [-7.63, 4.78, 37.89], [-9.19, 3.67, 37.89], [-6.85, 3.69, 36.49], [-8.41, 5.87, 36.45], [-9.22, 3.67, 35.07], [-6.02, 2.6, 35.16], [-7.7, 1.49, 35.12], [-8.43, 5.91, 33.57], [-6.82, 3.74, 33.67], [-7.52, 1.49, 32.65], [-7.69, 4.68, 32.28], [-9.14, 3.7, 32.37], [-7.88, 5.04, 30.15], [-5.21, 1.37, 50.51], [-4.44, 3.6, 49.49], [-4.55, 0.42, 49.12], [-5.95, 5.73, 49.13], [-3.66, 5.82, 47.9], [-5.25, 1.43, 47.72], [-6.04, 5.87, 46.38], [-2.92, 4.77, 46.41], [-4.49, 3.67, 46.38], [-5.28, 1.46, 44.98], [-3.71, 5.89, 44.98], [-4.49, 3.67, 43.57], [-4.49, 0.35, 43.57], [-6.06, 5.89, 43.57], [-3.71, 5.89, 42.15], [-5.28, 1.46, 42.15], [-6.06, 5.89, 40.73], [-2.93, 4.78, 40.73], [-4.49, 3.67, 40.73], [-5.28, 1.46, 39.31], [-3.71, 5.89, 39.31], [-4.49, 3.67, 37.89], [-4.49, 0.35, 37.89], [-6.06, 5.89, 37.89], [-3.69, 5.9, 36.49], [-5.29, 1.47, 36.54], [-5.97, 5.96, 34.98], [-2.91, 4.79, 35.01], [-4.47, 3.7, 35.12], [-5.3, 1.58, 33.79], [-3.64, 5.81, 33.64], [-4.51, 3.65, 32.29], [-6.48, 6.54, 30.35], [-6.29, 5.87, 32.03], [-6.61, 3.07, 30.83]], "largest_force_eV_per_A": 0.063}, "notes_on_the_results": {"warnings": ["Alone, the slab of RuSi has states deep in its gap, as a face that isn't fully reconstructed does. Its bare levels, the dipole and the work may therefore be far from a real surface's, and so may the line-up where the crystals hardly bond.", "KMgH₃'s bare levels, and so the dipole, are those of its partly filled plane, and may be far from a real surface's. So may the line-up, where the crystals hardly bond.", "The joined cell has next to no gap in r²SCAN, so the offsets depend on how the states there are filled.", "The joined cell has rearranged, moving an atom of Mg in KMgH₃ by 2.8 Å, and another search could end elsewhere.", "The crystals have begun to react or mix, and the values include that. These atoms have lost at least half of their shortest bonds to their own crystal, and are bonded to the other: 1 H of KMgH₃ (from Mg to Si) and 1 Mg of KMgH₃ (from H to Ru)."]}, "run_times": ["structure search with the learned potential PET-MAD and D3 (217 atoms): 551 s on 16 vCPUs (AMD EPYC).", "r²SCAN+rVV10 potentials and edges of a bulk crystal in our DFT code, 2 runs (5 to 8 atoms): 6 to 7 s each on 16 vCPUs (AMD EPYC).", "HSE06 band edges of a bulk crystal in our DFT code, 2 runs (5 to 8 atoms): 4 to 9 s each on 16 vCPUs (AMD EPYC, Intel Xeon).", "r²SCAN+rVV10 relaxation of a slab in our DFT code, 3 runs (105 to 217 atoms): 86 to 1,265 s each on 16 vCPUs (Intel Xeon).", "r²SCAN+rVV10 single point of a slab in our DFT code, 3 runs (105 to 217 atoms): 50 to 192 s each on 16 vCPUs (AMD EPYC, Intel Xeon)."]}